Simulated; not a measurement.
{"material": "P6₃/mmc SrCuAs(10-10) on P2₁3 FeSi(100)", "family": "junctions of semiconductors and insulators", "design": {"substrate": "FeSi", "film": "SrCuAs", "fit": 1}, "method": "One abrupt interface between two stoichiometric slabs in vacuum, at 0 K, with the film strained to the substrate. Indices are on the axes of each space group's standard setting. Each crystal was relaxed beforehand in r²SCAN+rVV10 in VASP. The learned potential PET-MAD ranked its faces and endings, and with D3 chose the arrangement, and but for magnetic metals and some other magnets set the film's thinning and inner displacements and each slab's far face, which DFT holds as they are. r²SCAN+rVV10 in our DFT code (PAW, 480 eV, dipole correction) relaxed up to 6 Å on each side of the interface, and the same atoms of each slab alone, for up to three pairs of endings. The values are those of the pair with the highest work of separation less the cost of its two cuts, which is the potential's less what the bare slabs gain in DFT. Band edges are those of the unstrained bulk crystals in HSE06, plus any spin–orbit shift from r²SCAN in VASP, lined up by the atoms' potentials in each slab's middle, and followed to the interface along any field there.", "check_against_measurements": {"summary": "The valence offsets were compared with published measurements on 103 pairs, whatever face was measured, and the conduction offsets on 40, many of them derived from measured gaps. They were 0.91 and 0.93 eV off (root mean square). Half of the valence offsets were within 0.38 eV, but 19 missed by over 1 eV, and the worst by 3.9 eV. Sorted afterwards, those with a face that is said to be made neutral by a partly filled plane, or with a warning of a field, did no better than predicting no change, and those with a gap of over 6 eV were about 1.2 eV off. The work and the dipole are unchecked. About a fifth of the library was added after this comparison: most of its magnets, ordered alloys and semimetals, every crystal of over 24 atoms, and those with Pr, Nd or a noble gas.", "properties": {"valence offset": {"bar": "missed, with a mean error in a change of 0.92 eV, against a bar of 0.35 and 1.76 for predicting no change", "least_change_taken_as_resolved": "0.95 eV"}, "conduction offset": {"bar": "missed, with a mean error in a change of 0.70 eV, against a bar of 0.35 and 1.42 for predicting no change", "least_change_taken_as_resolved": "0.95 eV"}}}, "warnings": ["FeSi is taken to have no magnetic order, and so has no spin here, whether or not r²SCAN would give it a moment.", "Nothing tests how far the two crystals would react in time, or whether this interface could be grown. Other faces, endings or oxygen contents can give very different values."], "caution": "Some of these results are doubtful; see the notes after them.", "substrate": {"formula": "FeSi", "space_group": "P2_13", "lattice_lengths_A": [4.399, 4.399, 4.399], "face": "(100)", "cells_in_the_ending": 1, "outer_planes_before_relaxing": "FeSi, FeSi at 0.9 Å, FeSi at 2.2 Å", "on_the_relaxed_bare_face": "each element's outermost atom lies at a depth of 0.0 Å for Si and 0.0 Å for Fe", "hse06_gap_eV": 1.46, "r2scan_rvv10_gap_without_spin_orbit_coupling_eV": 0.33, "spin_orbit_coupling_included": false, "bare_ionisation_energy_eV": 5.31, "bare_electron_affinity_eV": 3.86}, "film": {"formula": "SrCuAs", "space_group": "P6_3/mmc", "lattice_lengths_A": [4.242, 4.242, 8.512], "face": "(10-10)", "cells_in_the_ending": 1, "outer_planes_before_relaxing": "Cu, As at 1.2 Å, Sr₂ at 2.4 Å", "on_the_relaxed_bare_face": "each element's outermost atom lies at a depth of 0.0 Å for Cu, 0.8 Å for As and 2.0 Å for Sr", "note": "The lattice lengths are the unstrained crystal's, and the bare levels the strained film's.", "hse06_gap_eV": 0.52, "r2scan_rvv10_gap_without_spin_orbit_coupling_eV": 0.11, "spin_orbit_coupling_included": true, "bare_ionisation_energy_eV": 3.63, "bare_electron_affinity_eV": 3.11}, "fit": "1 cell of SrCuAs(10-10) on 2 of FeSi(100), with [1-210] along [010], in 38.7 Å² and 124 atoms; the film is strained by +3.7% and +3.4% in the plane and −1.5% along its normal", "values": {"valence_offset_eV": 0.7, "conduction_offset_eV": -0.23, "work_of_separation_J_per_m2": 1.64, "shortest_distance_across_A": 2.27, "interface_dipole_eV": -0.98, "alignment": "straddling (type I), with the lower conduction edge in SrCuAs and the higher valence edge in SrCuAs"}, "standard_errors": {"valence_offset_eV": 0.2, "conduction_offset_eV": 0.2, "interface_dipole_eV": 0.2}, "definitions": {"valence_offset_eV": "The film's valence edge less the substrate's.", "conduction_offset_eV": "The film's conduction edge less the substrate's.", "work_of_separation_J_per_m2": "The energy to part the interface into two relaxed slabs, with the film still strained.", "shortest_distance_across_A": "The shortest distance between an atom of the substrate and one of the film.", "interface_dipole_eV": "How far joining raises the film's levels against the substrate's, from where a common vacuum level puts them.", "standard_errors": "Rough allowances for tied endings, a field in a slab, charge in r²SCAN's bands or a semimetal's gap on the k-mesh. They aren't statistical, and leave out the method's own error."}, "search": ["the learned potential PET-MAD, with D3's dispersion, relaxed 32 placings, and has a work of separation of 1.91 J/m² for this one", "FeSi ends, before relaxing and in one cell of its face, in FeSi, FeSi at 0.9 Å, FeSi at 2.2 Å", "SrCuAs ends, before relaxing and in one cell of its face, in Cu, As at 1.2 Å, Sr₂ at 2.4 Å"], "other_endings": [], "bonding": "shortest distance across 2.27 Å (Cu–Si, the film's atom first); contacts within 1.17 times their covalent radii and 0.7 Å of both atoms' shortest: Cu–Si 5.2 per nm² at 2.27–2.41 Å, As–Fe 2.6 per nm² at 2.28 Å, Cu–Fe 7.8 per nm² at 2.43–2.73 Å, Sr–Si 2.6 per nm² at 3.24 Å, Sr–Fe 2.6 per nm² at 3.44 Å", "structure": {"cell_A": [[4.399, 0.0, 0.0], [0.0, 8.797, 0.0], [0.0, 0.0, 60.48]], "symbols": "Fe Si Si Fe Fe Si Si Fe Fe Si Si Fe Fe Si Si Fe Fe Si Si Fe Fe Si Si Fe Fe Si Si Fe Fe Si Si Fe Fe Si Si Fe Fe Si Si Fe Fe Si Si Fe Fe Si Si Fe Fe Si Si Fe Fe Si Si Fe Fe Si Si Fe Fe Si Si Fe Fe Si Si Fe Fe Si Si Fe Fe Si Si Fe Fe Si Si Fe Fe Si Si Fe Fe Si Si Fe Cu As Sr Sr Cu As Cu As Sr Sr Cu As Cu As Sr Sr Cu As Cu As Sr Sr Cu As Cu As Sr Sr Cu As Cu As Sr Sr As Cu", "substrate_atoms": 88, "positions_from_the_learned_potential_A": [[1.69, 2.61, 7.38], [3.88, 1.78, 7.35], [1.8, 0.4, 8.01], [3.94, 3.94, 8.22], [0.48, 1.69, 9.45], [2.6, 2.6, 9.49], [0.4, 3.99, 10.32], [2.69, 0.49, 10.41], [1.71, 2.69, 11.61], [3.99, 1.8, 11.7], [1.8, 0.4, 12.5], [3.9, 3.9, 12.59], [0.5, 1.7, 13.8], [2.6, 2.6, 13.9], [0.4, 4.0, 14.7], [2.7, 0.5, 14.79], [1.7, 2.7, 16.0], [4.0, 1.8, 16.1], [1.8, 0.4, 16.9], [3.9, 3.9, 16.99], [0.5, 1.7, 18.2], [2.6, 2.6, 18.29], [0.4, 4.0, 19.1], [2.7, 0.5, 19.19], [1.7, 2.7, 20.4], [4.0, 1.8, 20.49], [1.8, 0.4, 21.3], [3.9, 3.9, 21.39], [0.5, 1.7, 22.6], [2.6, 2.6, 22.69], [0.4, 4.0, 23.5], [2.7, 0.5, 23.59], [1.7, 2.7, 24.8], [4.0, 1.8, 24.89], [1.79, 0.4, 25.7], [3.9, 3.9, 25.78], [0.49, 1.71, 26.99], [2.6, 2.6, 27.1], [0.39, 3.97, 27.89], [2.68, 0.52, 27.98], [1.69, 2.66, 29.19], [3.95, 1.8, 29.49], [1.65, 0.4, 30.07], [3.83, 3.99, 30.16], [1.69, 7.01, 7.38], [3.88, 6.18, 7.35], [1.8, 4.8, 8.01], [3.94, 8.34, 8.22], [0.48, 6.09, 9.45], [2.6, 7.0, 9.49], [0.4, 8.39, 10.32], [2.69, 4.89, 10.41], [1.71, 7.09, 11.61], [3.99, 6.2, 11.7], [1.8, 4.8, 12.5], [3.9, 8.3, 12.59], [0.5, 6.1, 13.8], [2.6, 7.0, 13.9], [0.4, 8.4, 14.7], [2.7, 4.9, 14.79], [1.7, 7.09, 16.0], [4.0, 6.2, 16.1], [1.8, 4.8, 16.9], [3.9, 8.3, 16.99], [0.5, 6.1, 18.2], [2.6, 7.0, 18.29], [0.4, 8.4, 19.1], [2.7, 4.9, 19.19], [1.7, 7.09, 20.4], [4.0, 6.2, 20.49], [1.8, 4.8, 21.3], [3.9, 8.3, 21.39], [0.5, 6.1, 22.6], [2.6, 7.0, 22.69], [0.4, 8.4, 23.5], [2.7, 4.9, 23.59], [1.7, 7.09, 24.8], [4.0, 6.2, 24.89], [1.8, 4.8, 25.68], [3.91, 8.31, 25.79], [0.5, 6.1, 26.97], [2.6, 7.01, 27.07], [0.4, 8.41, 27.93], [2.69, 4.88, 27.93], [1.76, 7.04, 29.17], [4.07, 6.21, 29.19], [1.63, 4.8, 30.01], [3.85, 8.38, 30.1], [3.48, 0.73, 53.13], [1.28, 0.72, 52.38], [3.49, 7.31, 51.11], [3.48, 2.94, 51.11], [1.28, 0.73, 49.97], [1.28, 5.12, 50.04], [3.48, 5.13, 48.8], [3.48, 0.73, 48.79], [1.28, 7.33, 47.58], [1.28, 2.92, 47.58], [3.48, 0.73, 46.37], [3.48, 5.13, 46.37], [1.28, 5.13, 45.18], [1.28, 0.73, 45.18], [3.48, 7.33, 43.96], [3.48, 2.92, 43.96], [1.28, 0.73, 42.75], [1.28, 5.13, 42.75], [3.48, 5.13, 41.56], [3.48, 0.73, 41.56], [1.28, 7.33, 40.35], [1.28, 2.92, 40.35], [3.48, 0.73, 39.13], [3.48, 5.13, 39.13], [1.28, 5.13, 37.94], [1.28, 0.73, 37.94], [3.47, 7.34, 36.75], [3.49, 2.86, 36.65], [1.29, 0.69, 35.47], [1.25, 5.17, 35.58], [3.4, 5.08, 34.55], [3.49, 0.61, 34.34], [1.09, 7.32, 33.07], [1.56, 2.36, 32.54], [3.84, 4.53, 32.36], [3.05, 6.32, 31.21]], "relaxed_positions_A": [[1.69, 2.61, 7.38], [3.88, 1.78, 7.35], [1.8, 0.4, 8.01], [3.94, 3.94, 8.22], [0.48, 1.69, 9.45], [2.6, 2.6, 9.49], [0.4, 3.99, 10.32], [2.69, 0.49, 10.41], [1.71, 2.69, 11.61], [3.99, 1.8, 11.7], [1.8, 0.4, 12.5], [3.9, 3.9, 12.59], [0.5, 1.7, 13.8], [2.6, 2.6, 13.9], [0.4, 4.0, 14.7], [2.7, 0.5, 14.79], [1.7, 2.7, 16.0], [4.0, 1.8, 16.1], [1.8, 0.4, 16.9], [3.9, 3.9, 16.99], [0.5, 1.7, 18.2], [2.6, 2.6, 18.29], [0.4, 4.0, 19.1], [2.7, 0.5, 19.19], [1.7, 2.7, 20.4], [4.0, 1.8, 20.49], [1.8, 0.4, 21.3], [3.9, 3.9, 21.39], [0.5, 1.7, 22.6], [2.6, 2.6, 22.69], [0.4, 4.0, 23.5], [2.7, 0.5, 23.59], [1.7, 2.7, 24.8], [4.0, 1.8, 24.89], [1.79, 0.4, 25.71], [3.9, 3.9, 25.78], [0.49, 1.71, 26.99], [2.6, 2.61, 27.1], [0.39, 3.97, 27.89], [2.68, 0.51, 27.98], [1.69, 2.65, 29.19], [3.96, 1.79, 29.48], [1.65, 0.4, 30.08], [3.83, 3.97, 30.2], [1.69, 7.01, 7.38], [3.88, 6.18, 7.35], [1.8, 4.8, 8.01], [3.94, 8.34, 8.22], [0.48, 6.09, 9.45], [2.6, 7.0, 9.49], [0.4, 8.39, 10.32], [2.69, 4.89, 10.41], [1.71, 7.09, 11.61], [3.99, 6.2, 11.7], [1.8, 4.8, 12.5], [3.9, 8.3, 12.59], [0.5, 6.1, 13.8], [2.6, 7.0, 13.9], [0.4, 8.4, 14.7], [2.7, 4.9, 14.79], [1.7, 7.09, 16.0], [4.0, 6.2, 16.1], [1.8, 4.8, 16.9], [3.9, 8.3, 16.99], [0.5, 6.1, 18.2], [2.6, 7.0, 18.29], [0.4, 8.4, 19.1], [2.7, 4.9, 19.19], [1.7, 7.09, 20.4], [4.0, 6.2, 20.49], [1.8, 4.8, 21.3], [3.9, 8.3, 21.39], [0.5, 6.1, 22.6], [2.6, 7.0, 22.69], [0.4, 8.4, 23.5], [2.7, 4.9, 23.59], [1.7, 7.09, 24.8], [4.0, 6.2, 24.89], [1.8, 4.8, 25.69], [3.9, 8.31, 25.79], [0.5, 6.1, 26.98], [2.6, 7.02, 27.08], [0.4, 8.41, 27.94], [2.69, 4.89, 27.94], [1.75, 7.03, 29.18], [4.06, 6.19, 29.21], [1.63, 4.8, 30.0], [3.86, 8.37, 30.12], [3.5, 0.71, 53.21], [1.3, 0.7, 52.46], [3.51, 7.3, 51.19], [3.5, 2.93, 51.18], [1.3, 0.71, 50.04], [1.31, 5.11, 50.12], [3.51, 5.11, 48.87], [3.5, 0.71, 48.86], [1.31, 7.31, 47.66], [1.31, 2.91, 47.66], [3.5, 0.71, 46.44], [3.5, 5.11, 46.44], [1.31, 5.11, 45.25], [1.3, 0.71, 45.25], [3.5, 7.31, 44.04], [3.5, 2.91, 44.04], [1.31, 0.71, 42.82], [1.3, 5.11, 42.82], [3.5, 5.11, 41.63], [3.5, 0.71, 41.63], [1.31, 7.31, 40.42], [1.31, 2.91, 40.42], [3.5, 0.71, 39.2], [3.5, 5.11, 39.21], [1.31, 5.11, 38.02], [1.3, 0.71, 38.02], [3.49, 7.33, 36.8], [3.51, 2.85, 36.74], [1.31, 0.7, 35.53], [1.29, 5.14, 35.65], [3.46, 5.03, 34.62], [3.51, 0.62, 34.4], [1.1, 7.32, 33.11], [1.55, 2.42, 32.61], [3.83, 4.61, 32.39], [3.0, 6.37, 31.22]], "largest_force_eV_per_A": 0.019}, "notes_on_the_results": {"warnings": ["Alone, the slab of FeSi has states deep in its gap, as a face that isn't fully reconstructed does. Its bare levels, the dipole and the work may therefore be far from a real surface's, and so may the line-up where the crystals hardly bond.", "In the slab of SrCuAs, the elements' potentials have shifted from the bulk's by amounts that differ by 0.36 eV, and their mean places its edges.", "In r²SCAN's narrower gaps the two crystals' bands overlap, so charge that passes between them may make the offsets too small.", "The joined cell has rearranged, moving an atom of Cu in SrCuAs by 2.2 Å, and another search could end elsewhere.", "The crystals have begun to react or mix, and the values include that. These atoms have lost at least half of their shortest bonds to their own crystal, and are bonded to the other: 1 Cu of SrCuAs (from As to Si)."]}, "run_times": ["structure search with the learned potential PET-MAD and D3 (124 atoms): 191 s on 16 vCPUs (Intel Xeon).", "r²SCAN+rVV10 potentials and edges of a bulk crystal in our DFT code, 2 runs (6 to 8 atoms): 6 to 8 s each on 16 vCPUs (AMD EPYC).", "HSE06 band edges of a bulk crystal in our DFT code, 2 runs (6 to 8 atoms): 10 s each on 16 vCPUs (AMD EPYC).", "r²SCAN+rVV10 relaxation of a slab in our DFT code, 3 runs (36 to 124 atoms): 52 to 534 s each on 16 vCPUs (Intel Xeon).", "r²SCAN+rVV10 single point of a slab in our DFT code, 3 runs (36 to 124 atoms): 74 to 542 s each on 16 vCPUs (Intel Xeon)."]}